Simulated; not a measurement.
{"title": "Diffusion of N through Ti, as an interstitial", "series": ["Light impurities in Ti, between the sites", "N in elemental metals, between the sites"], "method": "Plane-wave PAW DFT in VASP 6.6.1, in a neutral periodic cell of the ideal crystal, of fixed size, with no spin–orbit coupling. The supercells have no spin, though PBEsol tested the guest's main structures for a moment. The learned potentials PET-OMat-S 1.0 and PET-MAD-S 1.6 proposed structures and shaped the optimiser's steps, and give none of the values. r²SCAN relaxed them with quicker settings: a coarse 2×2×2 k-mesh, a smearing of 0.2 eV, a cutoff of 400 eV, and softer PAW datasets, some with fewer semicore shells. Those also gave the guest's force constants, by central differences with the host held still. Its final energies are single points at 500 eV, with the recommended or harder datasets, on a 5×5×4 mesh in the coarse mesh's density (Harris's energy), extrapolated from a smearing of 0.1 eV to none. For those each structure was given any symmetry that it had within 0.1 Å, and stretched to those datasets' lattice, which was relaxed at 800 eV. r²SCAN+rVV10, PBEsol and RPBE gave single points at those structures on the coarse mesh, stretched to each one's own lattice (for r²SCAN+rVV10 only to first order, by the pressure), and take r²SCAN's correction for the mesh and its force constants. Each relaxed its own gases and elements.", "search": "Between them the potentials found 7 forms and tried 90 paths. r²SCAN's runs on those that could matter numbered 9 for single points, 1 for relaxations and 2 for searches for saddles. Each new saddle that converged was followed down to its ends. Twenty random cases were searched again, harder and from another seed but with the same potentials. They gave no path that was over 0.02 eV (1%) lower. The guest may push out a host atom that stays near, but the crystal has no other defect. In a real film, grain boundaries are often much faster than the lattice.", "definitions": "A migration barrier is the highest saddle of the lowest path found on which the guest can travel without end in those directions, over its lowest form. Directions are on the conventional cell's three axes. The diffusivity is a lone interstitial's, from harmonic transition-state theory for each hop found, summed over the crystal's network of them. It counts only the guest's own vibrations, and leaves out the host's, tunnelling, recrossing, expansion, melting and changes of phase. The theory fails where a barrier is under a few kT, and an error of 0.1 eV is 0.75 decades at 400 °C. The activation energy and D₀ are those of the tangent to ln D against 1/kT. The permeability is the interstitials' steady flux times a film's thickness, with 1 bar of each named gas on one side and no guest on the other. It assumes a dilute solution, surfaces in equilibrium with the gases, and that no compound of the guest forms, so under a reactive gas it's only a coefficient, to be scaled down to the guest's real activity. A relaxation volume is the defect's swelling of the crystal at a fixed shape: the rise in the cell's pressure times its volume, over the bulk modulus for an even scaling of the perfect crystal. A free crystal's can differ much where the crystal is anisotropic or its atoms shift under pressure, and a small one even in sign. The strain energy is roughly what the even swelling would release, and hasn't been taken off.", "known_errors": "The main method was set against measurements of B, C, N or O in metals, few of which are the metals of chips: 17 activation energies were off by 11% on average (0.16 eV, at worst 0.59, and 8 too high), and their changes between hosts by 43%, with the right sign in 26 of the 27 large ones; 14 diffusivities were off by 1.3 decades on average (at worst 2.8, and 2 too high). That missed our marks for the diffusivities. Any other quantity here is unchecked. In tests, a still finer mesh moved barriers by up to 0.04 eV (3%) in eight cases, harder datasets at 600 eV by up to 0.01 eV (1%) in six, and a self-consistent density by as much in five. The fine mesh's own correction can be 0.2 eV (about 10%), so the path that the coarse one chose may not be quite the lowest. The cell's size wasn't tested. Relaxation volumes come from the coarse mesh, and were up to 12% off for five interstitials, and probably about 20% for copper's vacancy, though one doubtful test gave 50%. A hop that seemed to lie well under the highest had only one single point, which can miss its top.", "host": {"name": "Ti", "structure": "hexagonal close-packed", "space_group": "P6_3/mmc (194)", "r²SCAN lattice constants, Å": [2.939, 2.939, 4.644], "r²SCAN bulk modulus, under a uniform stretch with no relaxation, GPa": 117, "supercell": "96 sites, about 12 Å or more from their images"}, "values": {"migration barrier in all three dimensions, eV": {"static": {"r²SCAN": 2.48, "r²SCAN+rVV10": 2.51, "PBEsol": 2.39, "RPBE": 2.28}, "with zero-point energies": {"r²SCAN": 2.45, "r²SCAN+rVV10": 2.48, "PBEsol": 2.36, "RPBE": 2.25}}, "agreement": "r²SCAN, r²SCAN+rVV10, PBEsol and RPBE put the lowest static barrier from 2.28 to 2.51 eV, a spread of 9% of r²SCAN's value.", "diffusivity in the fastest direction": {"direction, in r²SCAN at 400 °C": "within the (0 0 1) plane", "log₁₀ D, with D in m²/s": {"100 °C": {"r²SCAN": -39.1, "r²SCAN+rVV10": -39.5, "PBEsol": -37.4, "RPBE": -36.5}, "400 °C": {"r²SCAN": -24.2, "r²SCAN+rVV10": -24.4, "PBEsol": -23.2, "RPBE": -22.7}, "800 °C": {"r²SCAN": -17.2, "r²SCAN+rVV10": -17.3, "PBEsol": -16.6, "RPBE": -16.3}}, "activation energy at 400 °C, eV": {"r²SCAN": 2.49, "r²SCAN+rVV10": 2.51, "PBEsol": 2.36, "RPBE": 2.29}, "log₁₀ D₀ at 400 °C, with D₀ in m²/s": {"r²SCAN": -5.6, "r²SCAN+rVV10": -5.6, "PBEsol": -5.6, "RPBE": -5.6}}, "diffusivity in the slowest direction": {"direction, in r²SCAN at 400 °C": "along [0 0 1]", "log₁₀ D, with D in m²/s": {"100 °C": {"r²SCAN": -39.3, "r²SCAN+rVV10": -39.7, "PBEsol": -38.1, "RPBE": -36.6}, "400 °C": {"r²SCAN": -24.4, "r²SCAN+rVV10": -24.6, "PBEsol": -23.7, "RPBE": -22.9}, "800 °C": {"r²SCAN": -17.5, "r²SCAN+rVV10": -17.6, "PBEsol": -17.1, "RPBE": -16.6}}, "activation energy at 400 °C, eV": {"r²SCAN": 2.48, "r²SCAN+rVV10": 2.51, "PBEsol": 2.39, "RPBE": 2.28}, "log₁₀ D₀ at 400 °C, with D₀ in m²/s": {"r²SCAN": -5.9, "r²SCAN+rVV10": -5.9, "PBEsol": -5.9, "RPBE": -5.9}}, "log₁₀ of the permeability in the fastest direction, in atoms m⁻¹ s⁻¹": {"under N₂": {"100 °C": {"r²SCAN": 42.2, "r²SCAN+rVV10": 43.8, "PBEsol": 42.7, "RPBE": 33.4}, "400 °C": {"r²SCAN": 31.7, "r²SCAN+rVV10": 32.6, "PBEsol": 32.0, "RPBE": 26.8}, "800 °C": {"r²SCAN": 26.9, "r²SCAN+rVV10": 27.5, "PBEsol": 27.1, "RPBE": 23.8}}, "under NH₃ and H₂": {"100 °C": {"r²SCAN": 39.0, "r²SCAN+rVV10": 40.5, "PBEsol": 36.2, "RPBE": 32.3}, "400 °C": {"r²SCAN": 32.5, "r²SCAN+rVV10": 33.3, "PBEsol": 30.9, "RPBE": 28.8}, "800 °C": {"r²SCAN": 29.7, "r²SCAN+rVV10": 30.2, "PBEsol": 28.7, "RPBE": 27.3}}}}, "the lowest form, in r²SCAN": {"form": "The guest lies 2.05 Å from the nearest site, which is one of Ti.", "guest's nearest atoms' distances, Å": {"Ti": [2.06, 2.06, 2.06, 2.06, 2.06, 2.06]}, "guest's Bader charge, e": -1.93, "guest's Bader volume, Å³": 11.1, "quanta of the guest's vibrations, meV": [67, 67, 68], "relaxation volume, Å³": 4.9, "strain energy of the fixed cell, eV": 0.01, "atoms around the guest (x y z from it, Å)": "Ti 0.00 1.68 -1.19; Ti -1.46 -0.84 -1.19; Ti 1.46 -0.84 -1.19; Ti -1.46 0.84 1.19; Ti 1.46 0.84 1.19; Ti 0.00 -1.68 1.19; Ti -2.96 1.71 -1.19; Ti 2.96 1.71 -1.19"}, "the highest saddle for travel in all three dimensions, in r²SCAN": {"on a hop in which": "the guest moves 1.66 Å", "form": "The guest lies 1.55 Å from the nearest site, which is one of Ti.", "guest's nearest atoms' distances, Å": {"Ti": [1.93, 1.93, 2.05, 2.24, 2.43]}, "guest's Bader charge, e": -1.78, "guest's Bader volume, Å³": 12.3, "quanta of the guest's vibrations across the path, meV": [50, 83], "relaxation volume, Å³": 7.6, "strain energy of the fixed cell, eV": 0.01, "atoms around the guest (x y z from it, Å)": "Ti 0.90 1.64 -0.46; Ti -0.97 -1.60 -0.46; Ti 0.77 -0.45 1.85; Ti -1.87 1.08 -0.60; Ti 2.06 -1.19 -0.49; Ti 0.59 -0.34 -2.75; Ti -0.73 2.19 1.82; Ti -2.26 -0.47 1.82"}, "path": {"about": "These hops can be repeated without end, with any steps between forms that differ by under 0.35 Å, which are taken to have no barrier and aren't listed. Energies here are r²SCAN's with the quicker settings, which can be 0.1 eV or more off, over form A, which is the lowest. A form with no energy wasn't fully relaxed in DFT, and its shape may be a learned potential's.", "forms": {"A": {"energy, eV": 0.0, "form": "The guest lies 2.05 Å from the nearest site, which is one of Ti.", "guest's nearest atoms' distances, Å": {"Ti": [2.06, 2.06, 2.06, 2.06, 2.06, 2.06]}}, "B": {"energy, eV": null, "form": "The guest lies 1.43 Å from the nearest site, which is one of Ti.", "guest's nearest atoms' distances, Å": {"Ti": [1.97, 1.97, 2.17, 2.17, 2.17, 2.17]}}}, "hops": [{"from": "A", "to": "B", "in which": "the guest moves 1.46 Å", "top, eV": 2.4}, {"from": "B", "to": "A", "in which": "the guest moves 1.46 Å", "top, eV": 2.4}]}, "run_times": ["a perfect crystal, relaxed in r²SCAN in VASP, 3 runs (2 atoms): 49 to 251 s each on 32 vCPUs (AMD EPYC, Intel Xeon).", "a perfect crystal, relaxed in PBEsol in VASP, 2 runs (2 atoms): 106 to 151 s each on 32 vCPUs (AMD EPYC).", "a perfect crystal, relaxed in RPBE in VASP, 2 runs (2 atoms): 98 to 138 s each on 32 vCPUs (AMD EPYC, Intel Xeon).", "a perfect crystal, relaxed in r²SCAN+rVV10 in VASP, 2 runs (2 atoms): 206 to 262 s each on 32 vCPUs (AMD EPYC).", "a reference gas, relaxed in r²SCAN in VASP, with its vibrations, 3 runs (2 to 4 atoms): 197 to 542 s each on 16 vCPUs (AMD EPYC).", "a reference gas, relaxed in PBEsol in VASP, with its vibrations, 3 runs (2 to 4 atoms): 131 to 211 s each on 16 vCPUs (AMD EPYC).", "a reference gas, relaxed in RPBE in VASP, with its vibrations, 3 runs (2 to 4 atoms): 90 to 210 s each on 16 vCPUs (AMD EPYC).", "a reference gas, relaxed in r²SCAN+rVV10 in VASP, with its vibrations, 3 runs (2 to 4 atoms): 550 to 1,448 s each on 16 vCPUs (AMD EPYC).", "single points in r²SCAN and r²SCAN+rVV10 in VASP, with Bader charges by critic2, and r²SCAN's levels on the fine mesh, 4 runs (96 to 97 atoms): 4,460 to 6,552 s each on 32 vCPUs (AMD EPYC, Intel Xeon).", "a PBEsol single point in VASP, on the coarse mesh, 4 runs (96 to 97 atoms): 1,067 to 1,588 s each on 16 vCPUs (AMD EPYC, Intel Xeon).", "a RPBE single point in VASP, on the coarse mesh, 4 runs (96 to 97 atoms): 929 to 1,236 s each on 16 vCPUs (AMD EPYC, Intel Xeon).", "a search for forms and paths with the learned potential PET-OMat-S 1.0, which only proposes structures (97 atoms): 504 s on 8 vCPUs (AMD EPYC).", "a search for forms and paths with the learned potential PET-MAD-S 1.6, which only proposes structures (97 atoms): 904 s on 8 vCPUs (AMD EPYC).", "the choice of the next runs, with any further paths from the learned potential PET-OMat-S 1.0, 5 runs: 2 to 3 s each on 4 vCPUs (AMD EPYC).", "a r²SCAN single point in VASP, to screen a proposed structure, 9 runs (97 atoms): 854 to 2,195 s each on 16 vCPUs (AMD EPYC, Intel Xeon).", "a r²SCAN relaxation in VASP, with the guest's force constants (97 atoms): 3,810 s on 32 vCPUs (AMD EPYC).", "a r²SCAN search for a saddle in VASP, with the guest's force constants and a descent to its ends, 2 runs (97 atoms): 7,015 to 10,864 s each on 32 vCPUs (AMD EPYC).", "PBEsol single points in VASP, with and without spin, 2 runs (97 atoms): 1,905 to 1,937 s each on 16 vCPUs (AMD EPYC, Intel Xeon)."]}